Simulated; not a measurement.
{"material": "amorphous Ge₃₀As₁₀Se₆₀", "family": "chalcogenide glasses", "design": {"Ge": 30, "As": 10, "Sb": 0, "Si": 0, "Ga": 0, "chalcogens": {"Se": 100}}, "nominal_atomic_percent": {"Ge": 30, "As": 10, "Se": 60.0}, "method": "One small cell of this glass, which a learned potential quenched from the melt. r²SCAN-D3 in the DFT code relaxed the atoms without spin, in a cell whose volume the potential had set, and HSE06 was run on the result. A gap lies between a cell's highest filled and lowest empty levels at Γ. The gap without tail states leaves about four orbitals per hundred atoms out of each band. The formation energy is from the elements' crystals, with no correction. The quench is many orders of magnitude faster than any real melt's, and the glass has no hydrogen or pores, so a deposited film may be denser or lighter. This composition may crystallise or unmix when it is really melted. In tests r²SCAN-D3 lowered the potential's resting cells by 20 to 75 meV/atom, so the potential's structures are approximate.", "check_against_measurements": "None of these values has been checked against measurements.", "atoms_in_the_cell": {"As": 8, "Ge": 24, "Se": 48}, "shows_crystalline_order": false, "formation_energy_ev_per_atom": -0.163, "r2scan_gap_ev": 1.48, "r2scan_gap_without_tail_states_ev": 1.787, "hse06_gap_ev": 1.991, "hse06_gap_without_tail_states_ev": 2.302, "relaxation": {"converged": true, "steps": 15, "energy_change_ev": -2.706, "largest_force_left_ev_per_angstrom": 0.051}, "structure_from_the_learned_potential": {"cubic_cell_side_angstrom": 13.438, "positions_angstrom": {"As": [[5.464, 11.734, 6.518], [4.533, 13.157, 12.715], [6.451, 9.708, 7.616], [8.057, 12.193, 12.09], [5.908, 11.025, 12.857], [1.047, 11.209, 3.005], [2.012, 1.006, 2.286], [3.432, 10.584, 2.677]], "Ge": [[9.662, 10.17, 10.228], [0.597, 6.658, 9.081], [8.252, 5.572, 13.201], [9.545, 3.28, 2.525], [10.999, 8.658, 7.861], [5.054, 2.862, 6.031], [12.438, 13.117, 4.97], [12.985, 3.211, 9.454], [10.91, 2.005, 7.413], [11.56, 6.28, 1.488], [3.228, 6.506, 4.702], [8.819, 2.737, 6.262], [3.278, 1.653, 8.954], [1.317, 12.635, 9.293], [4.038, 5.35, 9.874], [5.524, 3.492, 12.577], [3.596, 3.952, 2.958], [11.959, 0.744, 2.099], [0.176, 9.856, 11.058], [7.828, 9.62, 5.576], [7.087, 5.304, 4.735], [9.974, 7.423, 4.282], [5.453, 7.663, 11.501], [0.855, 8.403, 1.17]], "Se": [[3.022, 9.301, 0.672], [1.28, 1.754, 10.35], [6.996, 11.633, 4.613], [3.828, 12.829, 9.268], [9.12, 8.088, 9.212], [13.088, 5.244, 10.708], [0.494, 6.086, 1.069], [12.757, 1.864, 4.07], [11.194, 13.105, 6.982], [7.124, 7.69, 13.204], [12.593, 9.198, 13.092], [5.918, 6.728, 9.37], [1.785, 8.547, 9.907], [10.358, 1.886, 0.774], [0.365, 0.403, 0.639], [10.257, 9.737, 5.76], [8.197, 11.951, 9.687], [11.915, 10.512, 9.3], [3.944, 12.875, 1.731], [6.833, 1.794, 7.244], [1.872, 4.445, 4.481], [7.607, 4.461, 1.79], [3.594, 6.203, 12.066], [5.221, 2.38, 3.72], [8.784, 1.694, 4.117], [10.592, 5.638, 12.849], [1.297, 11.831, 11.598], [12.946, 3.262, 7.081], [5.119, 5.285, 6.318], [10.577, 8.348, 2.084], [10.842, 2.236, 9.79], [11.223, 12.159, 3.123], [4.968, 9.965, 10.932], [4.47, 6.101, 2.589], [4.948, 3.083, 9.914], [2.703, 2.93, 1.013], [8.832, 5.09, 6.471], [4.353, 9.613, 6.472], [1.076, 11.981, 5.311], [11.249, 4.77, 3.343], [6.348, 1.171, 13.176], [2.379, 5.352, 8.162], [0.486, 8.936, 3.477], [9.614, 10.37, 12.567], [2.943, 1.93, 6.64], [7.395, 7.827, 4.036], [7.646, 4.153, 11.469], [12.578, 7.036, 7.199]]}}, "structure_relaxed_by_dft": {"cubic_cell_side_angstrom": 13.438, "positions_angstrom": {"As": [[5.69, 11.836, 6.114], [4.36, 13.189, 12.512], [6.601, 10.1, 7.632], [8.098, 12.523, 12.346], [5.972, 11.303, 12.928], [0.812, 10.958, 3.12], [1.84, 0.818, 2.217], [3.274, 10.564, 2.728]], "Ge": [[9.891, 10.664, 10.532], [0.324, 6.675, 8.926], [8.36, 5.35, 13.032], [9.59, 3.168, 2.426], [11.712, 9.254, 7.77], [4.996, 2.88, 6.093], [12.165, 12.854, 5.002], [12.943, 3.063, 9.368], [10.778, 1.804, 7.504], [11.508, 6.069, 1.241], [3.3, 6.441, 4.579], [8.767, 2.728, 6.327], [3.219, 1.868, 9.172], [1.823, 12.301, 9.382], [3.93, 5.866, 9.685], [5.374, 3.639, 12.466], [3.451, 3.812, 2.895], [11.808, 0.491, 2.076], [0.017, 10.193, 11.416], [7.947, 9.586, 5.578], [7.166, 5.206, 4.806], [10.117, 7.235, 4.336], [5.689, 7.732, 11.503], [0.764, 8.323, 1.167]], "Se": [[2.961, 9.169, 0.768], [1.149, 1.486, 10.294], [7.148, 11.371, 4.22], [4.239, 13.211, 9.621], [9.873, 8.658, 9.367], [0.052, 5.001, 10.624], [0.452, 6.03, 0.816], [12.619, 1.565, 4.072], [11.073, 12.896, 7.1], [7.276, 7.489, 13.219], [12.484, 9.52, 0.009], [6.027, 6.896, 9.294], [1.082, 8.732, 9.83], [10.141, 1.558, 0.764], [0.206, 0.112, 0.595], [10.343, 9.576, 5.483], [8.323, 12.375, 9.937], [12.008, 11.773, 10.421], [3.77, 12.779, 1.763], [6.759, 1.703, 7.231], [1.785, 4.472, 4.383], [7.771, 4.519, 1.751], [3.548, 6.644, 11.885], [4.986, 2.209, 3.835], [8.752, 1.757, 4.143], [10.669, 5.447, 12.569], [1.949, 11.506, 11.666], [12.794, 3.03, 7.005], [5.111, 5.272, 6.3], [10.356, 7.964, 1.962], [10.828, 2.132, 9.877], [10.988, 11.953, 3.135], [5.54, 10.041, 10.961], [4.448, 5.855, 2.407], [4.766, 3.535, 9.88], [2.641, 2.68, 0.939], [8.856, 5.019, 6.637], [4.548, 9.75, 6.484], [0.76, 11.646, 5.418], [11.542, 4.401, 2.962], [6.129, 1.288, 12.708], [2.412, 6.086, 7.888], [0.427, 8.625, 3.49], [9.315, 10.457, 12.802], [2.838, 2.161, 6.879], [7.514, 7.637, 4.193], [7.61, 3.943, 11.365], [12.18, 6.818, 7.236]]}}, "run_times": ["a learned potential's quench at 0.5 K/ps in LAMMPS, 4 melts to a run, 4 runs (400 atoms): 6,588 to 7,970 s each on 4 vCPUs (AMD EPYC).", "a learned potential's quench of 6 small cells in LAMMPS (80 atoms): 235 s on 4 vCPUs (AMD EPYC).", "r²SCAN-D3 relaxation, 6 runs (80 atoms): 114 to 341 s each on 16 vCPUs (AMD EPYC).", "r²SCAN-D3 single point, 6 runs (80 atoms): 14 to 31 s each on 16 vCPUs (AMD EPYC, Intel Xeon).", "HSE06 single point, 6 runs (80 atoms): 30 to 87 s each on 16 vCPUs (AMD EPYC, Intel Xeon)."]}